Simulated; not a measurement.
{"formula": "MgMn6Si6", "space_group": "P6/mmm", "property": "Bader charges", "method": {"name": "r²SCAN, with Bader's analysis of the density", "program": "our DFT code", "known_error": "In our tests on over 100 crystals, our DFT code's and VASP's mean charges of an element differed by 0.01 e in the median, and by about 0.3 e at most, in perchlorates, where our DFT code's match a calculation with all the electrons."}, "notes": ["Sites are numbered by element in the order of the structure's list, and are given only where an element's atoms differ by 0.05 e or more.", "A Bader charge is not an oxidation state: in a salt it's usually smaller, and in an alloy it also counts how the atoms share the space.", "Our own script averages the atoms' charges, and gives any maximum of the density on a bond between two like atoms of a non-metal or metalloid to those atoms.", "Electrons between the atoms, as in an electride, count as an atom's unless the density has a maximum there.", "The remaining notes are on the crystal's structure and ground state.", "r²SCAN can give a metal moments that are too large, or that the real one lacks, and can choose the wrong order."], "structure": {"cell": {"a": 5.014, "c": 7.799}, "sites": [["Mg", "1a", 0, 0, 0], ["Mn", "6i", 0.5, 0, 0.2515], ["Si", "2c", "1/3", "2/3", 0], ["Si", "2d", "1/3", "2/3", 0.5], ["Si", "2e", 0, 0, 0.3427]], "relaxed_in": "r²SCAN", "starting_structure": "a guess, made by putting other elements into another crystal's structure, and relaxing or resizing it with learned potentials"}, "values": {"mean_charges_e": {"Mg": 1.66, "Mn": 0.15, "Si": -0.43}, "charges_of_unlike_sites_e": {"Si1": -0.73, "Si2": -0.14, "Si3": -0.42}, "mean_basin_volumes_Å3": {"Mg": 5.5, "Mn": 11.3, "Si": 16.0}}, "ground_state": {"method": "r²SCAN", "program": "our DFT code", "energy_above_hull_meV_per_atom": 75, "magnetic_order": "antiferromagnetic"}, "run_times": {"this_property": ["Our DFT code, r²SCAN single point with Bader charges (26 atoms, 400 k-points, spin-polarised): 31 s on 16 vCPUs (AMD EPYC)."]}}